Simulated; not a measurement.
{"series": "Core-level shifts of the host's atoms around a guest on a site of Zn next to a vacancy of Se in zinc-blende ZnSe", "what_changes": "the guest and the charge, and with them at times the shape or the kind of site", "about": "These values are gathered from the members' own records, and the series may have further members that aren't given here. A pair of members is compared in the methods that have both. The methods disagree on it if two put it in opposite orders, each by more than any stated margin, and it's otherwise too close to tell if one is within that margin. Signs are counted likewise. A percentage is null where the mean size is within the margin. Agreement between methods doesn't show that they're right.", "quantities": [{"quantity": "the Se 3d shift of any Se that is bonded to H, or else of the defect's own Se, or else of the one whose bonds it changes most, or if our count of bonds finds none, of the one within 5.5 Å that has the largest initial-state shift, against its own site in the perfect crystal (or, if it's on none, the mean of the sites), in eV", "methods_and_checks": ["Each is a ΔSCF shift in VASP, with a whole core hole, on r²SCAN's structure in a cell of 216 sites, and is positive for a higher binding energy. A small v is a vacancy. This method missed its lab check: r²SCAN's shifts of hosts' atoms were a mean 56% off those measured for the same bonds at surfaces, at interfaces and in films, mostly too large at charged defects and too small at neutral ones, and its shifts of guests were 89% off. That of Si–H in silicon had the wrong sign, and no metal's line was checked."], "members": [{"member": "In_Zn–v_Se(+1)", "note": "The Se is on or near a site of its own, 2.8 Å from the nearest part of the defect, and has 3 Zn at 2.43 to 2.47 Å and 1 In at 2.84 Å.", "r²SCAN": 0.05, "HSE06": 0.05, "PBEsol": 0.05}, {"member": "In_Zn–v_Se(-1)", "note": "The Se is on or near a site of its own, 2.5 Å from the nearest part of the defect, and has 3 Zn at 2.44 to 2.45 Å and 1 In at 2.79 Å.", "r²SCAN": -0.56, "HSE06": -0.57, "PBEsol": -0.53}, {"member": "Li_Zn–v_Se(+1)", "note": "The Se is on or near a site of its own, 2.4 Å from the nearest part of the defect, and has 3 Zn at 2.41 to 2.43 Å and 1 Li at 2.42 Å. Another Se's initial-state shift in r²SCAN is the other way, +0.55 eV against this one's -0.21.", "r²SCAN": -0.09, "HSE06": -0.1, "PBEsol": -0.08}, {"member": "Li_Zn–v_Se(-1)", "note": "The Se is on or near a site of its own, 2.5 Å from the nearest part of the defect, and has 3 Zn at 2.41 Å and 1 Li at 2.47 Å.", "r²SCAN": -0.69, "HSE06": -0.7, "PBEsol": -0.66}], "agreement": {"margin": 0.1, "all methods": {"on_each_member's_sign": {"agree": 2, "disagree": 0, "too_close_to_tell": 2}, "on_each_pair's_order": {"agree": 6, "disagree": 0}}, "HSE06 against r²SCAN": {"on_each_member's_sign": {"agree": 2, "disagree": 0, "too_close_to_tell": 2}, "on_each_pair's_order": {"agree": 6, "disagree": 0}, "mean_difference": -0.0075, "mean_absolute_difference_as_percent_of_the_mean_size": 2.2, "mean_absolute_difference_in_changes_between_members_as_percent_of_their_mean_size": 1.1}, "PBEsol against r²SCAN": {"on_each_member's_sign": {"agree": 2, "disagree": 0, "too_close_to_tell": 2}, "on_each_pair's_order": {"agree": 6, "disagree": 0}, "mean_difference": 0.0175, "mean_absolute_difference_as_percent_of_the_mean_size": 5.0, "mean_absolute_difference_in_changes_between_members_as_percent_of_their_mean_size": 4.1}}}, {"quantity": "the Zn 2p shift of the defect's own Zn, or else of the one whose bonds it changes most, or if our count of bonds finds none, of the one within 5.5 Å that has the largest initial-state shift, against its own site in the perfect crystal (or, if it's on none, the mean of the sites), in eV", "methods_and_checks": ["Each is a ΔSCF shift in VASP, with a whole core hole, on r²SCAN's structure in a cell of 216 sites, and is positive for a higher binding energy. A small v is a vacancy. This method missed its lab check: r²SCAN's shifts of hosts' atoms were a mean 56% off those measured for the same bonds at surfaces, at interfaces and in films, mostly too large at charged defects and too small at neutral ones, and its shifts of guests were 89% off. That of Si–H in silicon had the wrong sign, and no metal's line was checked."], "members": [{"member": "In_Zn–v_Se(+1)", "note": "The Zn is on or near a site of its own, 2.8 Å from the nearest part of the defect, and has 3 Se at 2.38 to 2.39 Å.", "r²SCAN": 0.77, "HSE06": 0.81, "PBEsol": 0.71}, {"member": "In_Zn–v_Se(-1)", "note": "The Zn is on or near a site of its own, 2.0 Å from the nearest part of the defect, and has 1 Zn at 2.48 Å and 3 Se at 2.51 to 2.90 Å.", "r²SCAN": -0.75, "HSE06": -0.78, "PBEsol": -0.72}, {"member": "Li_Zn–v_Se(+1)", "note": "The Zn is on or near a site of its own, 3.1 Å from the nearest part of the defect, and has 3 Se at 2.37 to 2.38 Å.", "r²SCAN": 0.94, "HSE06": 0.98, "PBEsol": 0.87}, {"member": "Li_Zn–v_Se(-1)", "note": "The Zn is on or near a site of its own, 1.9 Å from the nearest part of the defect, and has 3 Se at 2.52 to 2.60 Å and 2 Zn at 2.97 to 2.98 Å.", "r²SCAN": -0.23, "HSE06": -0.2, "PBEsol": -0.25}], "agreement": {"margin": 0.1, "all methods": {"on_each_member's_sign": {"agree": 4, "disagree": 0}, "on_each_pair's_order": {"agree": 6, "disagree": 0}}, "HSE06 against r²SCAN": {"on_each_member's_sign": {"agree": 4, "disagree": 0}, "on_each_pair's_order": {"agree": 6, "disagree": 0}, "mean_difference": 0.02, "mean_absolute_difference_as_percent_of_the_mean_size": 5.2, "mean_absolute_difference_in_changes_between_members_as_percent_of_their_mean_size": 3.6}, "PBEsol against r²SCAN": {"on_each_member's_sign": {"agree": 4, "disagree": 0}, "on_each_pair's_order": {"agree": 6, "disagree": 0}, "mean_difference": -0.03, "mean_absolute_difference_as_percent_of_the_mean_size": 6.7, "mean_absolute_difference_in_changes_between_members_as_percent_of_their_mean_size": 5.6}}}]}